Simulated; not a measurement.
{"formula": "BaAt3", "space_group": "P2_1/m", "property": "Bader charges", "method": {"name": "r²SCAN+rVV10, with Bader's analysis of the density", "program": "our DFT code", "known_error": "In our tests on over 100 crystals, our DFT code's and VASP's mean charges of an element differed by 0.01 e in the median, and by about 0.3 e at most, in perchlorates, where our DFT code's match a calculation with all the electrons."}, "notes": ["Sites are numbered by element in the order of the structure's list, and are given only where an element's atoms differ by 0.05 e or more.", "A Bader charge is not an oxidation state: in a salt it's usually smaller, and in an alloy it also counts how the atoms share the space.", "Our own script averages the atoms' charges, and gives any maximum of the density on a bond between two like atoms of a non-metal or metalloid to those atoms.", "Electrons between the atoms, as in an electride, count as an atom's unless the density has a maximum there.", "The values leave out spin–orbit coupling.", "The remaining notes are on the crystal's structure and ground state.", "Nearly all the compounds of At from which the hull is built are copies of like elements' compounds, so a missing competing phase is likelier than usual.", "Spin–orbit coupling, left out unless a result names it, is strong in At. In our r²SCAN tests it raised four astatides' formation energies by 0.2 eV per At atom, lowered KAtF₄'s by as much, and narrowed the astatides' gaps by up to 0.9 eV."], "values": {"mean_charges_e": {"Ba": 1.45, "At": -0.48}, "charges_of_unlike_sites_e": {"At1": -0.36, "At2": -0.36, "At3": -0.73}, "mean_basin_volumes_Å3": {"Ba": 29.0, "At": 52.4}}, "structure": {"cell": {"a": 6.744, "b": 5.085, "c": 10.992, "beta": 98.81}, "sites": [["Ba", "2e", 0.2058, 0.25, 0.3226], ["At", "2e", 0.0913, 0.25, 0.8556], ["At", "2e", 0.5872, 0.25, 0.8558], ["At", "2e", 0.7362, 0.25, 0.4442]], "relaxed_in": "r²SCAN+rVV10", "starting_structure": "a guess, made by putting other elements into another crystal's structure, with its cell estimated from like compounds, by learned potentials and a fit to DFT's volumes"}, "ground_state": {"method": "r²SCAN+rVV10", "program": "our DFT code", "energy_above_hull_meV_per_atom": 4, "magnetic_order": "none"}, "notes_on_the_results": {"notes": ["The remaining notes are on the crystal's structure and ground state.", "Spin–orbit coupling takes the ground state's density of states at the Fermi level from 0.12 to 0.14 per eV per atom."]}, "run_times": {"this_property": ["Our DFT code, r²SCAN+rVV10 single point with Bader charges (8 atoms, 240 k-points): 38 s on 16 vCPUs (Intel Xeon)."]}}